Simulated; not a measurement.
{"formula": "Fr2SiSe4", "space_group": "C2/m", "property": "Bader charges", "method": {"name": "r²SCAN+rVV10, with Bader's analysis of the density", "program": "our DFT code", "known_error": "In our tests on over 100 crystals, our DFT code's and VASP's mean charges of an element differed by 0.01 e in the median, and by about 0.3 e at most, in perchlorates, where our DFT code's match a calculation with all the electrons."}, "notes": ["Sites are numbered by element in the order of the structure's list, and are given only where an element's atoms differ by 0.05 e or more.", "A Bader charge is not an oxidation state: in a salt it's usually smaller, and in an alloy it also counts how the atoms share the space.", "Our own script averages the atoms' charges, and gives any maximum of the density on a bond between two like atoms of a non-metal or metalloid to those atoms.", "The values leave out spin–orbit coupling.", "The remaining notes are on the crystal's structure and ground state.", "Nearly all the compounds of Fr from which the hull is built are copies of like elements' compounds, so a missing competing phase is likelier than usual.", "The gap in r²SCAN+rVV10 is typically 20 to 30% too narrow, by our tests."], "values": {"mean_charges_e": {"Fr": 0.81, "Si": 2.25, "Se": -0.97}, "charges_of_unlike_sites_e": {"Se1": -1.24, "Se2": -1.29, "Se3": -0.67}, "mean_basin_volumes_Å3": {"Fr": 44.0, "Si": 8.4, "Se": 38.6}}, "structure": {"cell": {"a": 15.345, "b": 7.663, "c": 10.169, "beta": 121.89}, "sites": [["Fr", "4i", 0.0866, 0, 0.3529], ["Fr", "4i", 0.3406, 0, 0.2223], ["Si", "4i", 0.3449, 0, 0.8037], ["Se", "4i", 0.1904, 0, 0.7736], ["Se", "4i", 0.3727, 0, 0.6122], ["Se", "8j", 0.0875, 0.2578, 0.0347]], "relaxed_in": "r²SCAN+rVV10", "starting_structure": "a guess, made by putting other elements into another crystal's structure, with its cell estimated from like compounds, by learned potentials and a fit to DFT's volumes"}, "ground_state": {"method": "r²SCAN+rVV10", "program": "our DFT code", "energy_above_hull_meV_per_atom": 0, "magnetic_order": "none"}, "run_times": {"this_property": ["Our DFT code, r²SCAN+rVV10 single point with Bader charges (14 atoms, 96 k-points): 46 s on 16 vCPUs (Intel Xeon)."]}}